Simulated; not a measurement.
{"reaction": "IrF6 + CH3SH → Ir(CH3S)F5 + HF", "what": "Protolysis in the gas: the CH3S of CH3SH takes the place of F on Ir, and that leaves with its H.", "about": "One reaction of two uncharged molecules in the gas. The first is a precursor for atomic layer or chemical vapour deposition, a fragment of one or the product of its earlier exchanges, and the other a co-reactant, etchant, by-product or radical that it may meet. Such reactions run where doses overlap, and are only analogues of those on a surface. The reaction was listed by rule, so the same pair may react faster in another way, and its molecules may never have been made. Each is taken as a monomer, though some, such as BH3 and many of Al's, dimerise. Formulas show which atoms are joined, and no multiple bonds.", "method": {"program": "PySCF 2.15.1, in Gaussian basis sets with density fitting. Elements beyond Kr have scalar-relativistic core potentials, and lighter ones no relativity.", "search": "The learned potential OrbMol-v2 searched each molecule's shapes, conformers and spins. It sought the path from random guesses with the bonds half made, and by drawing the free molecules together, and followed each saddle down on both sides. Isomers of one complex are taken to interconvert freely.", "structures": "The lowest few forms of each molecule and the lowest path's saddles were relaxed in ωB97X-D3(BJ), in def2-TZVP with def2-SVP on C and H. So were that path's intermediates, and the reactants' complex and the deepest one where the potential binds them by over 34 kJ/mol, in one whole spin. That functional also gave the harmonic vibrations (by finite differences), the dipoles, the Mayer bond orders and the Hirshfeld charges, whose free atoms are spherical, spin-restricted Hartree–Fock ones.", "energies": "Single points on those structures in def2-TZVPD, with no counterpoise correction. ωB97M-V is the main method, and each molecule has the spin that is lowest in it. Open shells are unrestricted, and so is a singlet saddle, pair's complex or molecule with a partly filled d shell, where ωB97X-D3(BJ) finds that lower. Those states were tested for stability only in that functional, from which the others start. The d⁰ molecules of Cr, Ru and Os were tested too, unless a doubt says otherwise, but are taken as open shells only where all four functionals prefer that by 8 kJ/mol or more, since exact exchange favours it. Other singlet molecules are restricted and untested. r²SCAN has no exact exchange, and usually puts barriers too low. Spin–orbit coupling is left out, but for the levels of free O, OH and halogen atoms, which are from separate first-order PBE0 runs in our DFT code.", "thermal_terms": "Ideal gases at 1 bar, of rigid rotors with unscaled harmonic vibrations, each in one conformer. The entropy of modes under about 100 cm⁻¹ is damped by Grimme's formula. All the methods share these terms.", "rates": "Transition-state theory from the free reactants over each saddle, with Eckart's tunnelling. That is in series with their meeting, as hard spheres 5 Å across, and with the products' parting, by detailed balance with such a meeting (or for a single product, with its falling apart at kT/h). They're forward rates, in the limit of high pressure, with any complex in a steady state. An error of 10 kJ/mol changes one eightfold at 300 °C. The shared entropies' error can be tenfold too, and isn't in the spread."}, "known_errors": ["Against measurements on small molecules, ωB97M-V missed three of our five marks. Its reaction enthalpies are off by 7 kJ/mol on average (8%) in 27 cases with no transition metal, which passed, and by 20 (24%) in 14 with one, which missed. Its 16 rates of abstraction are off threefold on average, which passed. Its 12 other rates are off twentyfold, and their changes between like cases by 106%, which missed. The worst are its only two of transition metals: Ti(NMe2)4 with NH3 is ten million times too slow, for no known reason, and Fe(CO)4 with H2, which changes spin, 20,000 times too fast. Its 20 activation energies are off by 7 kJ/mol (42%), which missed. In that order CCSD(T), which lacks that Ti case, is off by 6%, 16%, elevenfold, eightfold and 21%. Four more cases have no calculated rate. Nearly all the rates are of silanes and germanes, and none is of Mo, W, Ru, Rh or Ir, nor of an exchange between centres, a silylation, an addition to an oxo or a transfer of O.", "In 47 random cases with a rate, most of them small, a separate search from other random starts gave one over ten times higher in 1 (2%), by 300,000 times, and over ten times lower in 2.", "DFT refines only the potential's lowest saddle for a stage, unless that fails. "], "molecules": {"IrF6": {"spin": "quartet", "reacting_bonds": ["Ir–F 1.83 Å, order 0.96"], "charges_e": ["Ir +0.87"], "dipole_D": 0.0, "symmetry_number": 24}, "CH3SH": {"spin": "singlet", "reacting_bonds": ["H–S 1.34 Å, order 0.98"], "dipole_D": 1.59, "symmetry_number": 1}, "Ir(CH3S)F5": {"spin": "doublet", "other_spins_over_it_kJ_mol": {"quartet": {"ωB97M-V": 0.1, "PW6B95-D3(BJ)": -7.2, "PBE0-D3(BJ)": -9.7, "r²SCAN-D4": -22.7}}, "reacting_bonds": ["Ir–S 2.30 Å, order 0.83"], "charges_e": ["Ir +0.62"], "dipole_D": 7.85, "symmetry_number": 1}, "HF": {"spin": "singlet", "reacting_bonds": ["H–F 0.93 Å, order 0.97"], "dipole_D": 1.9, "symmetry_number": 1}}, "reaction_enthalpy_at_298_K_kJ_mol": {"ωB97M-V": -126.5, "PW6B95-D3(BJ)": -121.2, "PBE0-D3(BJ)": -114.0, "r²SCAN-D4": -80.1, "range": "46.4 kJ/mol, 42% of their mean size", "signs": "agree"}, "of_which_zero_point_kJ_mol": -5.0, "reaction_entropy_at_298_K_J_mol_K": 2.5, "ωB97M-V_reaction_free_energy_at_1_bar_kJ_mol": {"100 °C": -127.2, "200 °C": -127.3, "300 °C": -127.6, "400 °C": -127.9}, "paths": [{"whole_spin": "doublet", "tries": 240, "path": "The lowest found. A lower one may exist.", "stages": [{"saddle_between": "the reactants' complex and the products' complex, by descents in DFT", "imaginary_mode_cm-1": "938i", "enthalpy_over_the_free_reactants_at_298_K_kJ_mol": {"ωB97M-V": 41.7, "PW6B95-D3(BJ)": 43.4, "PBE0-D3(BJ)": 51.9, "r²SCAN-D4": 61.1, "range": "19.4 kJ/mol, 39% of their mean size", "signs": "agree"}, "of_which_zero_point_kJ_mol": -3.0, "entropy_at_298_K_J_mol_K": -151.9, "parting": ["Ir–F 2.09 Å, order 0.48", "H–S 1.52 Å, order 0.62"], "forming": ["Ir–S 2.38 Å, order 0.85", "H–F 1.22 Å, order 0.34"], "charge_on_the_first_reactants_atoms_e": -0.46, "spin_on_them": 1.07, "structure_Å": "Ir 0.00 0.00 0.00; F 1.20 -0.34 1.43; F 0.98 1.66 -0.82; F 0.01 -1.79 -0.73; F -0.60 1.48 0.90; F -1.25 -0.93 0.99; F -1.22 0.38 -1.37; C 1.57 -0.82 -2.78; H 1.11 -1.81 -2.86; H 0.88 -0.03 -3.11; H 2.51 -0.78 -3.35; S 2.05 -0.56 -1.08; H 1.94 0.96 -1.09"}]}, {"whole_spin": "quartet", "tries": 192, "path": "The lowest found. A lower one may exist.", "stages": [{"no_saddle_in_DFT": "The potential has one between the reactants' complex and an intermediate that of the reacting bonds has only the old Ir–F and the new H–F. DFT converged one from it, but its descents didn't reach those minima.", "electronic_energy_of_the_potentials_saddle_over_the_free_reactants_kJ_mol": {"ωB97M-V": -75.2, "PW6B95-D3(BJ)": -58.3, "PBE0-D3(BJ)": -53.2, "r²SCAN-D4": -20.3, "range": "54.9 kJ/mol, 106% of their mean size", "signs": "agree"}}, {"saddle_between": "an intermediate that of the reacting bonds has only the old Ir–F and the new H–F and the products' complex, by descents in DFT", "imaginary_mode_cm-1": "131i", "enthalpy_over_the_free_reactants_at_298_K_kJ_mol": {"ωB97M-V": 3.1, "PW6B95-D3(BJ)": 4.6, "PBE0-D3(BJ)": 22.7, "r²SCAN-D4": 54.3, "range": "51.2 kJ/mol, 242% of their mean size", "signs": "agree"}, "of_which_zero_point_kJ_mol": 0.7, "entropy_at_298_K_J_mol_K": -119.6, "parting": ["Ir–F 2.25 Å, order 0.28", "H–S 3.81 Å, order 0.00"], "forming": ["Ir–S 3.32 Å, order 0.21", "H–F 0.97 Å, order 0.84"], "charge_on_the_first_reactants_atoms_e": -0.29, "spin_on_them": 1.95, "structure_Å": "Ir 0.00 0.00 0.00; F -1.90 1.18 0.24; F -0.47 0.94 -1.62; F -0.79 -1.51 -0.69; F 0.50 -0.86 1.59; F 0.69 1.58 0.63; F 1.63 -0.57 -0.62; C -1.97 -2.80 1.84; H -0.89 -2.93 2.01; H -2.53 -3.45 2.52; H -2.17 -3.07 0.79; S -2.33 -1.08 2.10; H -1.75 1.48 -0.67"}], "lowest_complexes_found": [{"what": "the products' complex", "enthalpy_over_the_free_reactants_at_298_K_kJ_mol": {"ωB97M-V": -165.6, "PW6B95-D3(BJ)": -158.8, "PBE0-D3(BJ)": -154.7, "r²SCAN-D4": -127.6, "range": "38.0 kJ/mol, 25% of their mean size", "signs": "agree"}, "entropy_at_298_K_J_mol_K": -119.8, "parting": ["Ir–F 3.49 Å, order 0.04", "H–S 2.87 Å, order 0.00"], "forming": ["Ir–S 2.32 Å, order 0.84", "H–F 0.96 Å, order 0.88"], "charge_on_the_first_reactants_atoms_e": -0.54, "spin_on_them": 2.12}, {"what": "the reactants' complex", "enthalpy_over_the_free_reactants_at_298_K_kJ_mol": {"ωB97M-V": -82.8, "PW6B95-D3(BJ)": -70.3, "PBE0-D3(BJ)": -62.5, "r²SCAN-D4": -39.0, "range": "43.8 kJ/mol, 69% of their mean size", "signs": "agree"}, "entropy_at_298_K_J_mol_K": -124.8, "parting": ["Ir–F 1.95 Å, order 0.62", "H–S 1.39 Å, order 0.85"], "forming": ["Ir–S 3.62 Å, order 0.03", "H–F 1.59 Å, order 0.10"], "other_bonds_between_the_two": ["F–S 2.35 Å, order 0.20"], "charge_on_the_first_reactants_atoms_e": -0.55, "spin_on_them": 2.14}]}], "rates": {"whole_spin": "quartet", "°C": [100, 200, 300, 400], "log10_rate_constant_cm3_per_molecule_and_s": {"ωB97M-V": [-13.2, -13.1, -12.9, -12.8], "PW6B95-D3(BJ)": [-13.4, -13.2, -13.1, -12.9], "PBE0-D3(BJ)": [-16.0, -15.2, -14.7, -14.3], "r²SCAN-D4": [-20.4, -18.7, -17.6, -16.8], "range": [7.2, 5.6, 4.7, 4.0]}, "ωB97M-V_log10_chance_per_collision": [-3.8, -3.6, -3.5, -3.5], "ωB97M-V_limited_at_300_°C_by": "a saddle", "ωB97M-V_tunnelling_factor_at_the_highest_saddle": [1.0, 1.0, 1.0, 1.0]}, "doubts": ["An open 5d shell has strong spin–orbit coupling, which is left out, and can move these energies by tens of kJ/mol.", "Some of these results are doubtful; see the notes after them."], "notes_on_the_results": {"doubts": ["Ir(CH3S)F5 mixes spins (⟨S²⟩ is 1.62 in ωB97M-V, for 0.75), so one determinant describes it poorly, and nothing was projected out.", "Ir(CH3S)F5 is lower as a quartet in PW6B95-D3(BJ) (7 kJ/mol) and PBE0-D3(BJ) (10 kJ/mol) and r²SCAN-D4 (23 kJ/mol), but every method's values are for the doublet.", "A stage of the quartet path has no saddle in DFT, and its rate takes that stage to be no bottleneck.", "The rate is the quartet path's, which the products in their lowest spins can reach only by a change of spin. That crossing wasn't calculated, and can make it far slower, unless they can first form in that spin at little cost."]}, "run_times": ["search over shapes, conformers and spins, with the learned potential OrbMol-v2, 4 runs (2 to 11 atoms): 12 to 58 s each on 4 vCPUs (AMD EPYC, Intel Xeon).", "ωB97X-D3(BJ) relaxations and vibrations, and single points in four functionals, in PySCF (7 atoms): 3,245 s on 16 vCPUs (AMD EPYC).", "ωB97X-D3(BJ) relaxations and vibrations, and single points in four functionals, in PySCF, 2 runs (2 to 6 atoms): 10 to 39 s each on 4 vCPUs (AMD EPYC).", "ωB97X-D3(BJ) relaxations and vibrations, and single points in four functionals, in PySCF (11 atoms): 4,763 s on 8 vCPUs (AMD EPYC).", "search for a reaction's path, with the learned potential OrbMol-v2, 4 runs (13 atoms): 202 to 735 s each on 16 vCPUs (AMD EPYC, Intel Xeon).", "ωB97X-D3(BJ) saddle search and vibrations, and single points in four functionals, in PySCF, 3 runs (13 atoms): 4,906 to 17,805 s each on 16 vCPUs (AMD EPYC, Intel Xeon).", "ωB97X-D3(BJ) relaxation of a complex, its vibrations, and single points in four functionals, in PySCF, 3 runs (13 atoms): 2,305 to 5,713 s each on 16 vCPUs (AMD EPYC, Intel Xeon)."]}